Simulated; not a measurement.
{"series": "On oxides, a metal atom takes 2 Cl and then 2 NH₃", "what_changes": "the surface", "about": "These values are gathered from the members' own records, and the series may have further members that aren't given here. A pair of members is compared in the methods that have both. The methods disagree on it if two put it in opposite orders, each by more than any stated margin, and it's otherwise too close to tell if one is within that margin. Signs are counted likewise. A percentage is null where the mean size is within the margin. Agreement between methods doesn't show that they're right.", "quantities": [{"quantity": "the energy to take up the last ligand, in eV", "methods_and_checks": ["A model of a step in thermal atomic layer etching. Materials and reagents are varied systematically, so this pair needn't be a known or workable etch. Each value is the energy of its equation's right side less the left, so a large positive one is a very unfavourable step. What isn't in square brackets is a gas. Each gas is the one written molecule, though some would condense or form dimers, as those of Al and Ga do strongly. Plane-wave PAW DFT, with no zero-point terms. Learned potentials proposed the structures, r²SCAN+rVV10 converged them, and any other method is a single point on those. RPBE has no dispersion term, so can put a state that dispersion binds, as it does a large adsorbed molecule, far too high. This sort of step hasn't been checked against measurements on surfaces. With two or more ligands on the atom, one search alone can miss a far lower form. "], "members": [{"member": "bare CaO(100)", "note": "[Ca with 2 Cl and 1 NH₃, 2 H] + NH₃ → [Ca with 2 Cl and 2 NH₃, 2 H]. With 2 Cl and 2 NH₃, the Ca atom has moved 3.0 Å from its site, and is already partly removed. By a learned potential, the surface with 2 Cl and 2 NH₃ on its Ca atom and 2 H on its O atoms is metastable by about 1.4 eV.", "r²SCAN+rVV10": -0.47, "HSE06-D3(BJ)": -0.45, "rev-vdW-DF2": -0.45, "RPBE": -0.15, "ωB97M-V": -0.4}, {"member": "bare CoO(100)", "note": "[Co with 2 Cl and 1 NH₃, 2 H] + NH₃ → [Co with 2 Cl and 2 NH₃, 2 H]. With 2 Cl and 1 NH₃, a form with a ligand on a neighbouring atom may lie lower. With 2 Cl and 1 NH₃, the Co atom has moved 2.3 Å from its site, and is already partly removed. With 2 Cl and 2 NH₃, a form with a ligand on a neighbouring atom may lie lower. With 2 Cl and 2 NH₃, the Co atom has moved 3.0 Å from its site, and is already partly removed. HSE06-D3(BJ) and rev-vdW-DF2 are less sure here. Its own record lists a doubt.", "r²SCAN+rVV10": -0.53, "HSE06-D3(BJ)": -0.4, "rev-vdW-DF2": -0.59, "RPBE": -0.1}, {"member": "bare CuO(111)", "note": "[Cu with 2 Cl and 1 NH₃, 2 H] + NH₃ → [Cu with 2 Cl and 2 NH₃, 2 H]. With 2 Cl and 1 NH₃, the Cu atom has moved 6.1 Å from its site, and is already partly removed. In r²SCAN+rVV10 another spin of the surface lies within 0.3 eV, which the other methods didn't calculate and may prefer. With 2 Cl and 2 NH₃, the Cu atom has moved 5.8 Å from its site, and is already partly removed. On the surface the Cu ion changes its valence. By a learned potential, the surface with 2 Cl and 1 NH₃ on its Cu atom and 2 H on its O atoms is metastable by about 0.8 eV. RPBE and rev-vdW-DF2 are less sure here. Its own record lists a doubt.", "r²SCAN+rVV10": -0.71, "HSE06-D3(BJ)": -0.81, "rev-vdW-DF2": -0.75, "RPBE": -0.37}, {"member": "bare MgO(100)", "note": "[Mg with 2 Cl and 1 NH₃, 2 H] + NH₃ → [Mg with 2 Cl and 2 NH₃, 2 H]. With 2 Cl and 2 NH₃, the Mg atom has moved 2.8 Å from its site, and is already partly removed. By a learned potential, the surface with 2 Cl and 2 NH₃ on its Mg atom and 2 H on its O atoms is metastable by about 0.9 eV.", "r²SCAN+rVV10": -0.63, "HSE06-D3(BJ)": -0.51, "rev-vdW-DF2": -0.54, "RPBE": -0.2, "ωB97M-V": -0.65}, {"member": "bare NiO(100)", "note": "[Ni with 2 Cl and 1 NH₃, 2 H] + NH₃ → [Ni with 2 Cl and 2 NH₃, 2 H]. With 2 Cl and 2 NH₃, a form with a ligand on a neighbouring atom may lie lower. With 2 Cl and 2 NH₃, the Ni atom has moved 2.8 Å from its site, and is already partly removed. HSE06-D3(BJ) is less sure here.", "r²SCAN+rVV10": -0.78, "HSE06-D3(BJ)": -0.65, "rev-vdW-DF2": -0.68, "RPBE": -0.16, "ωB97M-V": -0.74}, {"member": "bare wurtzite ZnO(10-10)", "note": "[Zn with 2 Cl and 1 NH₃, 2 H] + NH₃ → [Zn with 2 Cl and 2 NH₃, 2 H]. With 2 Cl and 1 NH₃, the Zn atom has moved 6.9 Å from its site, and is already partly removed. With 2 Cl and 2 NH₃, the Zn atom has moved 7.1 Å from its site, and is already partly removed. By a learned potential, the surface with 2 Cl and 1 NH₃ on its Zn atom and 2 H on its O atoms is metastable by about 0.3 eV.", "r²SCAN+rVV10": -1.3, "HSE06-D3(BJ)": -1.25, "rev-vdW-DF2": -1.18, "RPBE": -0.72, "ωB97M-V": -1.26}], "agreement": {"margin": 0.03, "all methods but RPBE": {"on_each_member's_sign": {"agree": 6, "disagree": 0}, "on_each_pair's_order": {"agree": 12, "disagree": 3}}, "all methods": {"on_each_member's_sign": {"agree": 6, "disagree": 0}, "on_each_pair's_order": {"agree": 10, "disagree": 4, "too_close_to_tell": 1}}, "HSE06-D3(BJ) against r²SCAN+rVV10": {"on_each_member's_sign": {"agree": 6, "disagree": 0}, "on_each_pair's_order": {"agree": 13, "disagree": 2}, "mean_difference": 0.0583, "mean_absolute_difference_as_percent_of_the_mean_size": 12.4, "mean_absolute_difference_in_changes_between_members_as_percent_of_their_mean_size": 31.1}, "rev-vdW-DF2 against r²SCAN+rVV10": {"on_each_member's_sign": {"agree": 6, "disagree": 0}, "on_each_pair's_order": {"agree": 13, "disagree": 2}, "mean_difference": 0.0383, "mean_absolute_difference_as_percent_of_the_mean_size": 9.7, "mean_absolute_difference_in_changes_between_members_as_percent_of_their_mean_size": 27.9}, "ωB97M-V against r²SCAN+rVV10": {"on_each_member's_sign": {"agree": 4, "disagree": 0}, "on_each_pair's_order": {"agree": 6, "disagree": 0}, "mean_difference": 0.0325, "mean_absolute_difference_as_percent_of_the_mean_size": 5.3, "mean_absolute_difference_in_changes_between_members_as_percent_of_their_mean_size": 10.2}, "RPBE against r²SCAN+rVV10": {"on_each_member's_sign": {"agree": 6, "disagree": 0}, "on_each_pair's_order": {"agree": 11, "disagree": 3, "too_close_to_tell": 1}, "mean_difference": 0.453, "mean_absolute_difference_as_percent_of_the_mean_size": 61.5, "mean_absolute_difference_in_changes_between_members_as_percent_of_their_mean_size": 44.6}}}, {"quantity": "the energy for the atom to leave with its ligands, in eV", "methods_and_checks": ["A model of a step in thermal atomic layer etching. Materials and reagents are varied systematically, so this pair needn't be a known or workable etch. Each value is the energy of its equation's right side less the left, so a large positive one is a very unfavourable step. What isn't in square brackets is a gas. Each gas is the one written molecule, though some would condense or form dimers, as those of Al and Ga do strongly. Plane-wave PAW DFT, with no zero-point terms. Learned potentials proposed the structures, r²SCAN+rVV10 converged them, and any other method is a single point on those. RPBE has no dispersion term, so can put a state that dispersion binds, as it does a large adsorbed molecule, far too high. This sort of step hasn't been checked against measurements on surfaces. With two or more ligands on the atom, one search alone can miss a far lower form. "], "members": [{"member": "bare CaO(100)", "note": "[Ca with 2 Cl and 2 NH₃, 2 H] → [vacancy, 2 H] + CaCl₂(NH₃)₂. With 2 Cl and 2 NH₃, the Ca atom has moved 3.0 Å from its site, and is already partly removed. By a learned potential, the surface with 2 Cl and 2 NH₃ on its Ca atom and 2 H on its O atoms is metastable by about 1.4 eV.", "r²SCAN+rVV10": 3.15, "HSE06-D3(BJ)": 3.52, "rev-vdW-DF2": 2.79, "RPBE": 1.45, "ωB97M-V": 3.12}, {"member": "bare CoO(100)", "note": "[Co with 2 Cl and 2 NH₃, 2 H] → [vacancy, 2 H] + CoCl₂(NH₃)₂. With 2 Cl and 2 NH₃, a form with a ligand on a neighbouring atom may lie lower. With 2 Cl and 2 NH₃, the Co atom has moved 3.0 Å from its site, and is already partly removed. In r²SCAN+rVV10 another spin of CoCl₂(NH₃)₂ lies within 0.3 eV, which the other methods didn't calculate and may prefer. HSE06-D3(BJ) and rev-vdW-DF2 are less sure here. Its own record lists a doubt.", "r²SCAN+rVV10": 2.38, "HSE06-D3(BJ)": 2.32, "rev-vdW-DF2": 2.17, "RPBE": 0.4}, {"member": "bare CuO(111)", "note": "[Cu with 2 Cl and 2 NH₃, 2 H] → [vacancy, 2 H] + CuCl₂(NH₃)₂. In r²SCAN+rVV10 another spin of the surface lies within 0.3 eV, which the other methods didn't calculate and may prefer. With 2 Cl and 2 NH₃, the Cu atom has moved 5.8 Å from its site, and is already partly removed. On the surface the Cu ion changes its valence. By DFT, the surface with 2 Cl and 2 NH₃ on its Cu atom and 2 H on its O atoms is metastable by about 0.2 eV. RPBE and rev-vdW-DF2 are less sure here. Its own record lists a doubt.", "r²SCAN+rVV10": 2.34, "HSE06-D3(BJ)": 1.67, "rev-vdW-DF2": 2.48}, {"member": "bare MgO(100)", "note": "[Mg with 2 Cl and 2 NH₃, 2 H] → [vacancy, 2 H] + MgCl₂(NH₃)₂. With 2 Cl and 2 NH₃, the Mg atom has moved 2.8 Å from its site, and is already partly removed. By a learned potential, the surface with 2 Cl and 2 NH₃ on its Mg atom and 2 H on its O atoms is metastable by about 0.9 eV.", "r²SCAN+rVV10": 2.48, "HSE06-D3(BJ)": 2.81, "rev-vdW-DF2": 2.09, "RPBE": 0.8, "ωB97M-V": 2.47}, {"member": "bare NiO(100)", "note": "[Ni with 2 Cl and 2 NH₃, 2 H] → [vacancy, 2 H] + NiCl₂(NH₃)₂. With 2 Cl and 2 NH₃, a form with a ligand on a neighbouring atom may lie lower. With 2 Cl and 2 NH₃, the Ni atom has moved 2.8 Å from its site, and is already partly removed. In r²SCAN+rVV10 another spin of NiCl₂(NH₃)₂ lies within 0.3 eV, which the other methods didn't calculate and may prefer. The Ni ion's spin changes, on which methods differ much. HSE06-D3(BJ) is less sure here.", "r²SCAN+rVV10": 2.6, "HSE06-D3(BJ)": 2.65, "rev-vdW-DF2": 1.51, "RPBE": 0.05, "ωB97M-V": 2.59}, {"member": "bare wurtzite ZnO(10-10)", "note": "[Zn with 2 Cl and 2 NH₃, 2 H] → [vacancy, 2 H] + ZnCl₂(NH₃)₂. With 2 Cl and 2 NH₃, the Zn atom has moved 7.1 Å from its site, and is already partly removed. By a learned potential, the surface with 2 Cl and 2 NH₃ on its Zn atom and 2 H on its O atoms is metastable by about 0.2 eV.", "r²SCAN+rVV10": 3.72, "HSE06-D3(BJ)": 3.79, "rev-vdW-DF2": 3.31, "RPBE": 2.0, "ωB97M-V": 3.68}]}, {"quantity": "the energy of the whole removal from this site, in eV", "methods_and_checks": ["A model of a step in thermal atomic layer etching. Materials and reagents are varied systematically, so this pair needn't be a known or workable etch. Each value is the energy of its equation's right side less the left, so a large positive one is a very unfavourable step. What isn't in square brackets is a gas. Each gas is the one written molecule, though some would condense or form dimers, as those of Al and Ga do strongly. Plane-wave PAW DFT, with no zero-point terms. Learned potentials proposed the structures, r²SCAN+rVV10 converged them, and any other method is a single point on those. RPBE has no dispersion term, so can put a state that dispersion binds, as it does a large adsorbed molecule, far too high. This sort of step hasn't been checked against measurements on surfaces. With two or more ligands on the atom, one search alone can miss a far lower form. "], "members": [{"member": "bare CaO(100)", "note": "[surface] + 2 HCl + 2 NH₃ → [vacancy, 2 H] + CaCl₂(NH₃)₂.", "r²SCAN+rVV10": -1.93, "HSE06-D3(BJ)": -1.74, "rev-vdW-DF2": -1.73, "RPBE": -1.96, "ωB97M-V": -1.85}, {"member": "bare CoO(100)", "note": "[surface] + 2 HCl + 2 NH₃ → [vacancy, 2 H] + CoCl₂(NH₃)₂. In r²SCAN+rVV10 another spin of CoCl₂(NH₃)₂ lies within 0.3 eV, which the other methods didn't calculate and may prefer. HSE06-D3(BJ) and rev-vdW-DF2 are less sure here. Its own record lists a doubt.", "r²SCAN+rVV10": -2.26, "HSE06-D3(BJ)": -2.03, "rev-vdW-DF2": -2.59, "RPBE": -2.28}, {"member": "bare CuO(111)", "note": "[surface] + 2 HCl + 2 NH₃ → [vacancy, 2 H] + CuCl₂(NH₃)₂. RPBE and rev-vdW-DF2 are less sure here. Its own record lists a doubt.", "r²SCAN+rVV10": -2.74, "HSE06-D3(BJ)": -2.9, "rev-vdW-DF2": -2.14, "RPBE": -2.04}, {"member": "bare MgO(100)", "note": "[surface] + 2 HCl + 2 NH₃ → [vacancy, 2 H] + MgCl₂(NH₃)₂.", "r²SCAN+rVV10": -1.39, "HSE06-D3(BJ)": -1.1, "rev-vdW-DF2": -1.18, "RPBE": -1.08, "ωB97M-V": -1.28}, {"member": "bare NiO(100)", "note": "[surface] + 2 HCl + 2 NH₃ → [vacancy, 2 H] + NiCl₂(NH₃)₂. In r²SCAN+rVV10 another spin of NiCl₂(NH₃)₂ lies within 0.3 eV, which the other methods didn't calculate and may prefer. The Ni ion's spin changes, on which methods differ much. HSE06-D3(BJ) is less sure here.", "r²SCAN+rVV10": -1.8, "HSE06-D3(BJ)": -1.53, "rev-vdW-DF2": -2.42, "RPBE": -1.92, "ωB97M-V": -1.46}, {"member": "bare wurtzite ZnO(10-10)", "note": "[surface] + 2 HCl + 2 NH₃ → [vacancy, 2 H] + ZnCl₂(NH₃)₂.", "r²SCAN+rVV10": -2.99, "HSE06-D3(BJ)": -2.93, "rev-vdW-DF2": -2.8, "RPBE": -2.75, "ωB97M-V": -2.99}], "agreement": {"margin": 0.03, "all methods but RPBE": {"on_each_member's_sign": {"agree": 6, "disagree": 0}, "on_each_pair's_order": {"agree": 11, "disagree": 3, "too_close_to_tell": 1}}, "all methods": {"on_each_member's_sign": {"agree": 6, "disagree": 0}, "on_each_pair's_order": {"agree": 11, "disagree": 3, "too_close_to_tell": 1}}, "HSE06-D3(BJ) against r²SCAN+rVV10": {"on_each_member's_sign": {"agree": 6, "disagree": 0}, "on_each_pair's_order": {"agree": 14, "disagree": 0, "too_close_to_tell": 1}, "mean_difference": 0.147, "mean_absolute_difference_as_percent_of_the_mean_size": 9.2, "mean_absolute_difference_in_changes_between_members_as_percent_of_their_mean_size": 26.2}, "rev-vdW-DF2 against r²SCAN+rVV10": {"on_each_member's_sign": {"agree": 6, "disagree": 0}, "on_each_pair's_order": {"agree": 12, "disagree": 3}, "mean_difference": 0.0417, "mean_absolute_difference_as_percent_of_the_mean_size": 16.4, "mean_absolute_difference_in_changes_between_members_as_percent_of_their_mean_size": 69.3}, "ωB97M-V against r²SCAN+rVV10": {"on_each_member's_sign": {"agree": 4, "disagree": 0}, "on_each_pair's_order": {"agree": 6, "disagree": 0}, "mean_difference": 0.132, "mean_absolute_difference_as_percent_of_the_mean_size": 6.5, "mean_absolute_difference_in_changes_between_members_as_percent_of_their_mean_size": 21.3}, "RPBE against r²SCAN+rVV10": {"on_each_member's_sign": {"agree": 6, "disagree": 0}, "on_each_pair's_order": {"agree": 14, "disagree": 1}, "mean_difference": 0.18, "mean_absolute_difference_as_percent_of_the_mean_size": 10.8, "mean_absolute_difference_in_changes_between_members_as_percent_of_their_mean_size": 48.3}}}, {"quantity": "the energy of the whole removal from the bulk crystal, in eV", "methods_and_checks": ["A model of a step in thermal atomic layer etching. Materials and reagents are varied systematically, so this pair needn't be a known or workable etch. Each value is the energy of its equation's right side less the left, so a large positive one is a very unfavourable step. What isn't in square brackets is a gas. Each gas is the one written molecule, though some would condense or form dimers, as those of Al and Ga do strongly. Plane-wave PAW DFT, with no zero-point terms. Learned potentials proposed the structures, r²SCAN+rVV10 converged them, and any other method is a single point on those. RPBE has no dispersion term, so can put a state that dispersion binds, as it does a large adsorbed molecule, far too high. This sort of step hasn't been checked against measurements on surfaces. With two or more ligands on the atom, one search alone can miss a far lower form. "], "members": [{"member": "bare CaO(100)", "note": "[Ca's share of the crystal] + 2 HCl + 2 NH₃ → CaCl₂(NH₃)₂ + H₂O. It doesn't depend on the face.", "r²SCAN+rVV10": -1.13, "HSE06-D3(BJ)": -1.01, "rev-vdW-DF2": -1.05, "RPBE": -1.58, "ωB97M-V": -1.13}, {"member": "bare CoO(100)", "note": "[Co's share of the crystal] + 2 HCl + 2 NH₃ → CoCl₂(NH₃)₂ + H₂O. In r²SCAN+rVV10 another spin of CoCl₂(NH₃)₂ lies within 0.3 eV, which the other methods didn't calculate and may prefer. It doesn't depend on the face. Its own record lists a doubt.", "r²SCAN+rVV10": -1.59, "HSE06-D3(BJ)": -1.73, "rev-vdW-DF2": -1.59, "RPBE": -2.09}, {"member": "bare CuO(111)", "note": "[Cu's share of the crystal] + 2 HCl + 2 NH₃ → CuCl₂(NH₃)₂ + H₂O. It doesn't depend on the face. Its own record lists a doubt.", "r²SCAN+rVV10": -1.74, "HSE06-D3(BJ)": -1.82, "rev-vdW-DF2": -1.69, "RPBE": -1.98}, {"member": "bare MgO(100)", "note": "[Mg's share of the crystal] + 2 HCl + 2 NH₃ → MgCl₂(NH₃)₂ + H₂O. It doesn't depend on the face.", "r²SCAN+rVV10": -0.94, "HSE06-D3(BJ)": -0.74, "rev-vdW-DF2": -0.92, "RPBE": -1.29, "ωB97M-V": -0.89}, {"member": "bare NiO(100)", "note": "[Ni's share of the crystal] + 2 HCl + 2 NH₃ → NiCl₂(NH₃)₂ + H₂O. In r²SCAN+rVV10 another spin of NiCl₂(NH₃)₂ lies within 0.3 eV, which the other methods didn't calculate and may prefer. The Ni ion's spin changes, on which methods differ much. It doesn't depend on the face.", "r²SCAN+rVV10": -1.38, "HSE06-D3(BJ)": -1.33, "rev-vdW-DF2": -2.1, "RPBE": -2.22, "ωB97M-V": -1.21}, {"member": "bare wurtzite ZnO(10-10)", "note": "[Zn's share of the crystal] + 2 HCl + 2 NH₃ → ZnCl₂(NH₃)₂ + H₂O. It doesn't depend on the face.", "r²SCAN+rVV10": -1.74, "HSE06-D3(BJ)": -1.78, "rev-vdW-DF2": -1.7, "RPBE": -2.0, "ωB97M-V": -1.74}], "agreement": {"margin": 0.03, "all methods but RPBE": {"on_each_member's_sign": {"agree": 6, "disagree": 0}, "on_each_pair's_order": {"agree": 11, "disagree": 3, "too_close_to_tell": 1}}, "all methods": {"on_each_member's_sign": {"agree": 6, "disagree": 0}, "on_each_pair's_order": {"agree": 9, "disagree": 5, "too_close_to_tell": 1}}, "HSE06-D3(BJ) against r²SCAN+rVV10": {"on_each_member's_sign": {"agree": 6, "disagree": 0}, "on_each_pair's_order": {"agree": 14, "disagree": 0, "too_close_to_tell": 1}, "mean_difference": 0.0183, "mean_absolute_difference_as_percent_of_the_mean_size": 7.4, "mean_absolute_difference_in_changes_between_members_as_percent_of_their_mean_size": 39.6}, "rev-vdW-DF2 against r²SCAN+rVV10": {"on_each_member's_sign": {"agree": 6, "disagree": 0}, "on_each_pair's_order": {"agree": 11, "disagree": 3, "too_close_to_tell": 1}, "mean_difference": -0.0883, "mean_absolute_difference_as_percent_of_the_mean_size": 10.7, "mean_absolute_difference_in_changes_between_members_as_percent_of_their_mean_size": 69.0}, "ωB97M-V against r²SCAN+rVV10": {"on_each_member's_sign": {"agree": 4, "disagree": 0}, "on_each_pair's_order": {"agree": 6, "disagree": 0}, "mean_difference": 0.055, "mean_absolute_difference_as_percent_of_the_mean_size": 4.2, "mean_absolute_difference_in_changes_between_members_as_percent_of_their_mean_size": 21.1}, "RPBE against r²SCAN+rVV10": {"on_each_member's_sign": {"agree": 6, "disagree": 0}, "on_each_pair's_order": {"agree": 9, "disagree": 5, "too_close_to_tell": 1}, "mean_difference": -0.44, "mean_absolute_difference_as_percent_of_the_mean_size": 31.0, "mean_absolute_difference_in_changes_between_members_as_percent_of_their_mean_size": 63.2}}}]}